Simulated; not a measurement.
{"material": "amorphous Si₅₁La₄₉ oxide", "family": "silicate, aluminate and oxynitride glasses", "design": {"Al": 0, "Mg": 0, "Sr": 0, "La": 49, "Y": 0, "Sc": 0, "Ta": 0, "Ti": 0, "nitrogen": 0}, "nominal_atomic_percent": {"Si": 18.51, "La": 17.79, "O": 63.7}, "method": "One small cell of this glass, which a learned potential quenched from the melt. r²SCAN in the DFT code relaxed the atoms without spin, in a cell whose volume the potential had set, and HSE06 was run on the result. A gap lies between a cell's highest filled and lowest empty levels at Γ, so tail and defect states count. The formation energy is from the elements' crystals and O₂ and N₂ molecules, with no correction. The quench is many orders of magnitude faster than any real melt's, and the glass has no hydrogen or pores, so a deposited film may be denser or lighter. This composition may crystallise or unmix when it is really melted.", "check_against_measurements": "None of these values has been checked against measurements.", "atoms_in_the_cell": {"La": 14, "O": 49, "Si": 14}, "shows_crystalline_order": false, "formation_energy_ev_per_atom": -3.361, "r2scan_gap_ev": 4.454, "hse06_gap_ev": 5.69, "relaxation": {"converged": true, "steps": 8, "energy_change_ev": -0.133, "largest_force_left_ev_per_angstrom": 0.045}, "structure_from_the_learned_potential": {"cubic_cell_side_angstrom": 10.463, "positions_angstrom": {"La": [[0.064, 4.892, 1.77], [9.574, 3.584, 8.715], [6.511, 4.151, 0.81], [7.958, 7.518, 6.553], [2.969, 3.493, 9.598], [4.417, 0.098, 1.931], [4.173, 3.208, 5.419], [7.989, 7.879, 1.399], [3.708, 6.92, 4.152], [8.036, 3.589, 5.428], [7.023, 0.422, 8.572], [1.142, 1.391, 3.53], [0.784, 0.108, 10.253], [1.167, 8.823, 6.584]], "O": [[4.11, 0.435, 6.153], [0.377, 0.424, 5.645], [9.902, 5.842, 10.014], [8.937, 3.286, 0.819], [7.572, 4.804, 7.62], [7.493, 1.613, 2.198], [9.807, 7.874, 5.115], [0.885, 2.412, 9.547], [4.356, 3.032, 1.11], [4.724, 0.669, 8.84], [6.381, 6.444, 0.094], [3.208, 2.386, 7.536], [8.535, 0.929, 4.612], [7.189, 2.821, 9.242], [2.245, 10.37, 8.105], [10.017, 7.431, 7.848], [2.246, 5.54, 0.408], [4.362, 9.32, 3.98], [6.4, 4.078, 3.686], [2.348, 0.119, 1.472], [4.474, 5.545, 6.179], [6.101, 2.83, 6.823], [9.559, 8.541, 10.226], [3.572, 1.953, 3.326], [3.052, 6.017, 8.481], [10.036, 3.553, 3.908], [5.171, 4.318, 9.014], [0.904, 5.771, 4.318], [7.749, 5.92, 4.889], [6.287, 8.984, 10.091], [3.283, 7.756, 6.509], [1.678, 8.222, 4.122], [1.425, 7.766, 9.635], [3.964, 7.649, 10.374], [5.843, 6.782, 3.204], [7.381, 9.578, 2.829], [1.839, 3.335, 5.086], [7.941, 5.571, 2.228], [5.968, 0.817, 4.281], [10.086, 1.027, 1.854], [10.184, 7.217, 2.476], [8.776, 9.822, 6.964], [3.683, 4.624, 3.272], [8.669, 0.833, 10.226], [6.227, 9.233, 6.056], [5.381, 7.244, 8.168], [10.193, 4.424, 6.397], [1.809, 3.23, 1.916], [8.922, 1.9, 7.005]], "Si": [[4.092, 6.616, 7.325], [8.803, 1.687, 1.135], [2.674, 6.747, 9.924], [10.269, 7.317, 9.433], [9.29, 0.605, 6.085], [0.558, 4.288, 5.022], [6.4, 3.77, 8.135], [7.398, 0.56, 3.488], [6.916, 5.63, 3.527], [5.526, 7.579, 9.794], [3.359, 3.32, 2.397], [3.561, 0.799, 7.713], [0.32, 7.338, 3.963], [5.176, 10.059, 5.184]]}}, "structure_relaxed_by_dft": {"cubic_cell_side_angstrom": 10.463, "positions_angstrom": {"La": [[0.045, 4.899, 1.757], [9.591, 3.628, 8.654], [6.524, 4.194, 0.8], [7.96, 7.463, 6.534], [2.982, 3.476, 9.635], [4.416, 0.201, 1.949], [4.14, 3.191, 5.468], [7.998, 7.916, 1.379], [3.74, 6.911, 4.149], [7.993, 3.553, 5.383], [7.007, 0.453, 8.529], [1.125, 1.434, 3.548], [0.75, 0.146, 10.233], [1.17, 8.776, 6.585]], "O": [[4.096, 0.437, 6.174], [0.39, 0.405, 5.649], [9.926, 5.835, 10.019], [8.883, 3.268, 0.848], [7.531, 4.848, 7.561], [7.481, 1.574, 2.264], [9.802, 7.843, 5.116], [0.861, 2.432, 9.564], [4.381, 3.047, 1.167], [4.703, 0.716, 8.848], [6.419, 6.467, 0.074], [3.165, 2.389, 7.546], [8.544, 0.902, 4.647], [7.258, 2.869, 9.203], [2.229, 10.371, 8.129], [10.047, 7.359, 7.828], [2.279, 5.541, 0.415], [4.348, 9.357, 3.981], [6.42, 4.11, 3.598], [2.366, 0.187, 1.43], [4.493, 5.51, 6.186], [6.093, 2.821, 6.837], [9.556, 8.536, 10.179], [3.549, 1.977, 3.364], [3.051, 6.007, 8.461], [10.026, 3.522, 3.9], [5.19, 4.294, 9.036], [0.896, 5.742, 4.274], [7.766, 5.907, 4.852], [6.305, 8.98, 10.033], [3.314, 7.739, 6.48], [1.674, 8.199, 4.158], [1.434, 7.752, 9.627], [3.986, 7.623, 10.348], [5.864, 6.8, 3.163], [7.399, 9.524, 2.913], [1.812, 3.339, 5.114], [7.977, 5.617, 2.186], [5.976, 0.817, 4.324], [10.083, 1.04, 1.855], [10.207, 7.228, 2.461], [8.803, 9.794, 6.994], [3.678, 4.637, 3.329], [8.569, 0.789, 10.297], [6.198, 9.224, 6.087], [5.391, 7.216, 8.147], [10.137, 4.454, 6.367], [1.827, 3.263, 1.915], [8.931, 1.881, 7.015]], "Si": [[4.1, 6.599, 7.311], [8.763, 1.675, 1.174], [2.683, 6.738, 9.908], [10.28, 7.306, 9.42], [9.315, 0.581, 6.116], [0.526, 4.287, 5.013], [6.413, 3.789, 8.118], [7.404, 0.508, 3.544], [6.945, 5.656, 3.481], [5.543, 7.578, 9.76], [3.363, 3.351, 2.431], [3.53, 0.807, 7.731], [0.323, 7.321, 3.958], [5.16, 10.057, 5.209]]}}, "run_times": ["a learned potential's quench at 7 K/ps in LAMMPS, 4 melts to a run, 4 runs (397 to 402 atoms): 3,229 to 3,455 s each on 4 vCPUs (AMD EPYC).", "a learned potential's quench of 6 small cells in LAMMPS (80 atoms): 234 s on 4 vCPUs (AMD EPYC).", "r²SCAN relaxation, 6 runs (77 to 80 atoms): 38 to 148 s each on 16 vCPUs (AMD EPYC, Intel Xeon).", "r²SCAN single point, 6 runs (77 to 80 atoms): 7 to 13 s each on 16 vCPUs (AMD EPYC, Intel Xeon).", "HSE06 single point, 6 runs (77 to 80 atoms): 14 to 36 s each on 16 vCPUs (Intel Xeon)."]}